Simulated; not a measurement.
{"formula": "Ba2AuO3", "space_group": "Cmcm", "property": "Bader charges", "method": {"name": "r²SCAN, with Bader's analysis of the density", "program": "our DFT code", "known_error": "In our tests on over 100 crystals, our DFT code's and VASP's mean charges of an element differed by 0.01 e in the median, and by about 0.3 e at most, in perchlorates, where our DFT code's match a calculation with all the electrons."}, "notes": ["Sites are numbered by element in the order of the structure's list, and are given only where an element's atoms differ by 0.05 e or more.", "A Bader charge is not an oxidation state: in a salt it's usually smaller, and in an alloy it also counts how the atoms share the space.", "Our own script averages the atoms' charges, and gives any maximum of the density on a bond between two like atoms of a non-metal or metalloid to those atoms.", "The values leave out spin–orbit coupling.", "The remaining notes are on the crystal's structure and ground state.", "In our tests on compounds of Rh, Ir, Pd, Pt or Au with oxygen or a halogen, the gap in r²SCAN was typically 30 to 50% narrower than HSE06's, which may itself be too wide."], "structure": {"cell": {"a": 13.078, "b": 5.909, "c": 11.496}, "sites": [["Ba", "8e", 0.3554, 0, 0], ["Ba", "8g", 0.1449, 0.0725, 0.25], ["Au", "4a", 0, 0, 0], ["Au", "4c", 0, 0.6187, 0.25], ["O", "8e", 0.1559, 0, 0], ["O", "8f", 0, 0.2635, 0.109], ["O", "8g", 0.1566, 0.6043, 0.25]], "relaxed_in": "r²SCAN", "starting_structure": "a guess, made by putting other elements into another crystal's structure, and relaxing or resizing it with learned potentials"}, "values": {"mean_charges_e": {"Ba": 1.53, "Au": 0.6, "O": -1.22}, "charges_of_unlike_sites_e": {"Au1": 0.93, "Au2": 0.28, "O1": -1.22, "O2": -1.18, "O3": -1.26}, "mean_basin_volumes_Å3": {"Ba": 23.9, "Au": 19.9, "O": 14.4}}, "ground_state": {"method": "r²SCAN", "program": "our DFT code", "energy_above_hull_meV_per_atom": 0, "magnetic_order": "none"}, "run_times": {"this_property": ["Our DFT code, r²SCAN single point with Bader charges (24 atoms, 120 k-points): 18 s on 16 vCPUs (AMD EPYC)."]}}